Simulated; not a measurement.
{"formula": "YNiRhGa2", "space_group": "P4/nmm", "property": "orbital make-up of the electronic states", "method": {"name": "r²SCAN, with Löwdin's projections of the states", "program": "our DFT code", "known_error": "In our tests on 61 crystals, our DFT code and VASP agreed within 0.05 eV on a centre and 1 point on a share nine times in ten, but another choice of orbitals often changes a share by 10 to 60% of itself, and typically moves a centre by 0.1 eV, or by 0.3 for an early metal's d and 0.7 for a metal's p."}, "notes": ["Our DFT code projects the states on free atoms' orbitals, made orthogonal by Löwdin's method, and our own script averages over energy, so counts and shares are approximate.", "A shell's centre is the mean energy of the middle 80% of its filled states, over all its element's atoms, and its marks are the means around their 10% and 90% points. Its count includes its share of the bonds, so a formally empty shell has one too.", "Energies are from the Fermi level, and states are counted down to −12 eV, or −17 for Y 4d, Ga 4s and Ga 4p. A shell may have gaps between its marks, so its centre is a mean and needn't be a level. Weight in a distant band can pull a mark far out, and the centre too.", "Densities of states are of both spins, and are converged to about 5%, except beside narrow peaks and in dips. Those at the Fermi level are averaged over about 0.1 eV, so beside a steep edge they take in its tail.", "The rest of the states lies in shells that aren't named, such as most elements' outer s, or in no orbital, as between the atoms. Most metals' empty p shells aren't projected on, so their neighbours' counts and shares take in part of that weight.", "The d shell of Y is wide enough to take in part of the neighbours' states, so its weight in the filled states and at the Fermi level can be too high."], "values": {"filled_shells": {"Y 4d": {"electrons_per_atom": 1.9, "centre_eV": -2.66, "lower_mark_eV": -6.9, "upper_mark_eV": -0.3}, "Ni 3d": {"electrons_per_atom": 8.9, "centre_eV": -1.94, "lower_mark_eV": -3.1, "upper_mark_eV": -1.1}, "Rh 4d": {"electrons_per_atom": 8.4, "centre_eV": -2.53, "lower_mark_eV": -4.3, "upper_mark_eV": -1.2}, "Ga 4s": {"electrons_per_atom": 1.2, "centre_eV": -6.85, "lower_mark_eV": -8.8, "upper_mark_eV": -2.8}, "Ga 4p": {"electrons_per_atom": 2.3, "centre_eV": -2.98, "lower_mark_eV": -6.2, "upper_mark_eV": -0.5}}, "states_at_the_fermi_level_per_eV_per_atom": 0.49, "mean_states_per_eV_per_atom_in_ranges_from_the_fermi_level": {"−1.5 to 0 eV": 0.68, "−0.3 to 0 eV": 0.53, "0 to 0.3 eV": 0.48, "0 to 1.5 eV": 0.46}, "shares_at_the_fermi_level_percent": {"Ga 4p": 33, "Y 4d": 29, "Ni 3d": 19, "Rh 4d": 11, "Ga 4s": 3, "the rest": 6}, "states_at_the_fermi_level_per_eV_per_atom_of_its_element": {"Y 4d": 0.72, "Ni 3d": 0.47, "Rh 4d": 0.27, "Ga 4s": 0.034, "Ga 4p": 0.4}}, "structure": {"origin_choice": 2, "cell": {"a": 4.205, "c": 9.47}, "sites": [["Y", "2c", 0.25, 0.25, 0.245], ["Ni", "2c", 0.25, 0.25, 0.6193], ["Rh", "2a", 0.75, 0.25, 0], ["Ga", "2b", 0.75, 0.25, 0.5], ["Ga", "2c", 0.25, 0.25, 0.8639]], "relaxed_in": "r²SCAN", "starting_structure": "a guess, made by putting other elements into another crystal's structure, and relaxing or resizing it with learned potentials"}, "ground_state": {"method": "r²SCAN", "program": "our DFT code", "energy_above_hull_meV_per_atom": 2, "magnetic_order": "none"}, "notes_on_the_results": {"notes": ["Within 1.5 eV of the Fermi level the density of states, per eV and atom and averaged over about 0.1 eV, is highest (1.72) at the lower end of that range. Within 1.5 eV of the Fermi level it is lowest (0.42) at +0.95 eV."]}, "run_times": {"this_property": ["Our DFT code, r²SCAN single point with density of states (10 atoms, 324 k-points, 1,792-point k-mesh for the density of states): 19 s on 16 vCPUs (AMD EPYC)."]}}